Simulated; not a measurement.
{"material": "Cmcm ZrSi(010) on Amm2 BaTiO₃(100)", "family": "metals on semiconductors and insulators", "design": {"substrate": "BaTiO3 Amm2", "film": "ZrSi", "fit": 1}, "method": "One abrupt interface between two stoichiometric slabs in vacuum, at 0 K, with the film strained to the substrate. Indices are on the axes of each space group's standard setting. Each crystal was relaxed beforehand in r²SCAN+rVV10 in VASP. The learned potential PET-MAD ranked its faces and endings, and with D3 chose the arrangement, and but for magnetic metals and some other magnets set the film's thinning and inner displacements and each slab's far face, which DFT holds as they are. r²SCAN+rVV10 in our DFT code (PAW, 480 eV, dipole correction) relaxed up to 6 Å on each side of the interface, and the same atoms of each slab alone, for up to three pairs of endings. The values are those of the pair with the highest work of separation less the cost of its two cuts, which is the potential's less what the bare slabs gain in DFT. Band edges are those of the unstrained bulk crystals in HSE06, plus any spin–orbit shift from r²SCAN in VASP, lined up by the atoms' potentials in each slab's middle, and followed to the interface along any field there.", "check_against_measurements": {"summary": "The barriers were compared with published measurements on 249 pairs, whatever face was measured and with a pair's two barriers related by its measured gap, and were 0.45 eV off for electrons and 0.53 for holes (root mean square), with the largest misses on wide gaps. Their differences between two substrates under one metal beat predicting none, though for electrons only narrowly without the gaps of over 5 eV, but those between two metals on one substrate didn't: they were 0.44 eV off against 0.38, though 70% of those measured at 0.2 eV or more had the right sign. The works were compared with those of 62 pairs, mostly from liquid drops on ceramics or glass and then raised by 28% (the median by which the solid metals' calculated surface energies exceed their liquids' measured surface tensions), and were 0.76 J/m² too high on average, most of all on nitrides, SiC and diamond, and their differences were worse than predicting none (1.04 against 0.54 J/m²). The dipole is unchecked. Where two metals' barriers were calculated to differ by 0.65 eV or more, the measured difference was typically a third of that, so a ranking of metals is the calculation's, and may not hold in real contacts. The 25 electron barriers that were calculated at 0.6 eV or less, with 1.5 eV or more for holes, were 0.5 eV too low on average. About a fifth of the library was added after this comparison: most of its magnets, ordered alloys and semimetals, every crystal of over 24 atoms, and those with Pr, Nd or a noble gas. Eleven electron barriers with those metals, seven of them Cr's, were then 0.77 eV off, or 0.43 without Cr on BN, which was 2.2 eV too low. Three more were stopped unfinished.", "properties": {"electron barrier": {"bar": "missed, with an error in a change of substrate of 0.63 eV, against a bar of 0.40 and 1.31 for predicting no change", "least_change_taken_as_resolved": "0.65 eV"}, "hole barrier": {"bar": "missed, with an error in a change of substrate of 0.80 eV, against a bar of 0.40 and 1.71 for predicting no change", "least_change_taken_as_resolved": "0.8 eV"}}, "failed": {"a barrier's change between two metals on one substrate": "an error of 0.44 eV, against a bar of 0.40 and 0.38 for predicting no change", "work of separation": "an error in a change of 1.04 J/m², against a bar of 0.45 and 0.54 for predicting no change"}}, "known_limit": "Against measurements of liquid metals on crystals with a gap, this method's works of separation did worse than predicting no change. They are those of ideal, clean faces, and can be many times the measured ones, above all on diamond, SiC and nitrides.", "warnings": ["Nothing tests how far the two crystals would react in time, or whether this interface could be grown. Other faces, endings or oxygen contents can give very different values."], "caution": "Some of these results are doubtful; see the notes after them.", "substrate": {"formula": "BaTiO3", "space_group": "Amm2", "lattice_lengths_A": [3.972, 5.668, 5.683], "face": "(100)", "cells_in_the_ending": 1, "outer_planes_before_relaxing": "TiO₂, BaO at 2.0 Å", "on_the_relaxed_bare_face": "each element's outermost atom lies at a depth of 0.0 Å for O, 0.1 Å for Ti and 1.9 Å for Ba", "hse06_gap_eV": 3.52, "r2scan_rvv10_gap_without_spin_orbit_coupling_eV": 2.44, "spin_orbit_coupling_included": true, "bare_ionisation_energy_eV": 7.5, "bare_electron_affinity_eV": 3.99}, "film": {"formula": "ZrSi", "space_group": "Cmcm", "lattice_lengths_A": [3.763, 9.933, 3.751], "face": "(010)", "cells_in_the_ending": 1, "outer_planes_before_relaxing": "Si, Zr at 0.7 Å, Zr at 2.7 Å", "on_the_relaxed_bare_face": "each element's outermost atom lies at a depth of 0.0 Å for Si and 0.6 Å for Zr", "note": "The lattice lengths are the unstrained crystal's, and the bare levels the strained film's.", "bare_work_function_eV": 4.54}, "fit": "5 cells of ZrSi(010) on 4 of BaTiO₃(100), with [201] along [011], in 64.4 Å² and 160 atoms; the film is strained by −4.3% and −4.5% in the plane and +1.7% along its normal", "values": {"electron_barrier_eV": 0.34, "hole_barrier_eV": 3.18, "work_of_separation_J_per_m2": 1.29, "shortest_distance_across_A": 1.79, "interface_dipole_eV": 0.22}, "standard_errors": {"electron_barrier_eV": 0.2, "hole_barrier_eV": 0.2, "interface_dipole_eV": 0.2}, "definitions": {"electron_barrier_eV": "The substrate's conduction edge less the Fermi level.", "hole_barrier_eV": "The Fermi level less the substrate's valence edge.", "work_of_separation_J_per_m2": "The energy to part the interface into two relaxed slabs, with the film still strained.", "shortest_distance_across_A": "The shortest distance between an atom of the substrate and one of the film.", "interface_dipole_eV": "How far joining raises the film's levels against the substrate's, from where a common vacuum level puts them.", "standard_errors": "Rough allowances for tied endings, a field in a slab, charge in r²SCAN's bands or a semimetal's gap on the k-mesh. They aren't statistical, and leave out the method's own error."}, "search": ["the learned potential PET-MAD, with D3's dispersion, relaxed 32 placings of 2 pairs of endings, and has a work of separation of 1.36 J/m² for this one", "BaTiO₃ ends, before relaxing and in one cell of its face, in TiO₂, BaO at 2.0 Å", "ZrSi ends, before relaxing and in one cell of its face, in Si, Zr at 0.7 Å, Zr at 2.7 Å"], "other_endings": ["in the same DFT with BaTiO₃ ending in BaO, TiO₂ at 2.0 Å, which ranks 0.84 J/m² behind: electron barrier 3.07 eV, hole barrier 0.44 eV, dipole +1.07 eV and work of separation 0.45 J/m², with a bare ionisation energy of 3.91 eV for BaTiO₃ and Si–Ba nearest across (its joined cell's furthest atom, of Si, moved 0.10 Å; less sure, for a field in a slab)"], "bonding": "shortest distance across 1.79 Å (Si–O, the film's atom first); contacts within 1.17 times their covalent radii and 0.7 Å of both atoms' shortest: Si–O 6.2 per nm² at 1.79 Å, Zr–O 6.2 per nm² at 2.36–2.40 Å, Si–Ti 1.6 per nm² at 2.37 Å, Zr–Ti 6.2 per nm² at 3.05–3.09 Å", "structure": {"cell_A": [[8.027, 0.0, 0.0], [0.021, 8.027, 0.0], [0.0, 0.0, 48.0]], "symbols": "Ba O Ti O O Ba O Ti O O Ba O Ti O O Ba O Ti O O Ba O Ti O O Ba O Ti O O Ba O Ti O O Ba O Ti O O Ba O Ti O O Ba O Ti O O Ba O Ti O O Ba O Ti O O Ba O Ti O O Ba O Ti O O Ba O Ti O O Ba O Ti O O Ba O Ti O O Ba O Ti O O Ba O Ti O O Ba O Ti O O Si Zr Zr Si Si Zr Zr Si Si Zr Zr Si Si Zr Zr Si Si Zr Zr Si Si Zr Zr Si Si Zr Zr Si Si Zr Zr Si Si Zr Zr Si Si Zr Zr Si Si Zr Zr Si Si Zr Zr Si Si Zr Zr Si Si Zr Zr Si Si Zr Zr Si", "substrate_atoms": 100, "positions_from_the_learned_potential_A": [[0.03, 8.02, 7.34], [2.07, 2.06, 7.3], [1.98, 1.97, 9.19], [2.05, 0.07, 9.2], [0.07, 2.05, 9.2], [0.01, 0.0, 11.24], [2.07, 2.06, 11.23], [1.97, 1.97, 13.2], [2.06, 0.08, 13.2], [0.09, 2.06, 13.2], [0.01, 0.01, 15.19], [2.07, 2.06, 15.19], [1.97, 1.97, 17.17], [2.06, 0.08, 17.17], [0.09, 2.06, 17.17], [0.01, 0.01, 19.16], [2.07, 2.06, 19.16], [1.97, 1.97, 21.12], [2.04, 0.08, 21.15], [0.08, 2.08, 21.15], [0.0, 0.08, 23.09], [2.07, 2.05, 23.12], [2.02, 2.03, 25.12], [2.49, 0.02, 25.14], [0.17, 1.69, 25.34], [0.02, 4.01, 7.34], [2.08, 6.08, 7.3], [1.99, 5.99, 9.19], [2.06, 4.08, 9.2], [0.08, 6.06, 9.2], [0.02, 4.02, 11.24], [2.08, 6.08, 11.23], [1.98, 5.98, 13.2], [2.07, 4.09, 13.2], [0.1, 6.07, 13.2], [0.02, 4.02, 15.19], [2.08, 6.08, 15.19], [1.98, 5.98, 17.17], [2.07, 4.09, 17.17], [0.1, 6.07, 17.17], [0.02, 4.02, 19.16], [2.08, 6.08, 19.16], [1.98, 5.98, 21.08], [2.08, 4.11, 21.16], [0.11, 6.06, 21.16], [8.01, 4.01, 23.11], [2.07, 6.08, 23.18], [2.06, 6.06, 25.05], [1.67, 4.09, 25.14], [0.09, 6.5, 25.14], [4.04, 8.02, 7.34], [6.08, 2.06, 7.3], [6.0, 1.97, 9.19], [6.06, 0.07, 9.2], [4.08, 2.05, 9.2], [4.02, 0.0, 11.24], [6.08, 2.06, 11.23], [5.98, 1.97, 13.2], [6.07, 0.08, 13.2], [4.1, 2.06, 13.2], [4.02, 0.01, 15.19], [6.08, 2.06, 15.19], [5.98, 1.97, 17.17], [6.07, 0.08, 17.17], [4.1, 2.06, 17.17], [4.02, 0.01, 19.16], [6.08, 2.06, 19.16], [5.99, 1.98, 21.1], [6.09, 0.1, 21.15], [4.12, 2.04, 21.15], [4.08, 0.03, 23.07], [6.06, 2.05, 23.25], [5.96, 1.97, 25.28], [5.71, 0.01, 25.32], [4.03, 2.41, 25.33], [4.03, 4.01, 7.34], [6.09, 6.08, 7.3], [6.01, 5.99, 9.19], [6.07, 4.08, 9.2], [4.09, 6.06, 9.2], [4.03, 4.02, 11.24], [6.09, 6.08, 11.23], [5.99, 5.98, 13.2], [6.08, 4.09, 13.2], [4.11, 6.07, 13.2], [4.03, 4.02, 15.19], [6.09, 6.08, 15.19], [5.99, 5.98, 17.17], [6.08, 4.09, 17.17], [4.11, 6.07, 17.17], [4.03, 4.02, 19.16], [6.09, 6.08, 19.16], [5.99, 5.99, 21.12], [6.07, 4.09, 21.15], [4.12, 6.08, 21.15], [4.06, 3.99, 23.09], [6.09, 6.08, 23.12], [6.08, 6.04, 25.12], [6.45, 4.19, 25.35], [4.06, 5.66, 25.14], [2.08, 6.07, 40.7], [7.7, 6.87, 40.08], [2.08, 6.07, 37.95], [7.7, 6.87, 37.27], [0.48, 5.27, 35.72], [1.28, 7.68, 34.99], [0.48, 5.27, 32.94], [1.29, 7.68, 32.21], [2.08, 6.07, 30.76], [7.71, 6.88, 29.93], [2.08, 6.07, 28.19], [7.95, 6.83, 26.9], [6.89, 4.46, 40.7], [4.49, 5.26, 40.08], [6.9, 4.46, 37.95], [4.49, 5.27, 37.27], [5.29, 3.66, 35.72], [6.1, 6.07, 34.99], [5.29, 3.66, 32.94], [6.1, 6.07, 32.21], [6.9, 4.48, 30.63], [4.49, 5.26, 29.93], [6.77, 4.5, 27.63], [4.22, 5.33, 26.9], [3.68, 2.86, 40.7], [1.27, 3.66, 40.08], [3.68, 2.86, 37.95], [1.28, 3.66, 37.27], [2.07, 2.06, 35.72], [2.88, 4.46, 34.99], [2.07, 2.06, 32.94], [2.88, 4.46, 32.21], [3.66, 2.86, 30.62], [1.27, 3.67, 29.93], [3.66, 2.74, 27.63], [1.33, 3.92, 26.9], [0.46, 1.25, 40.7], [6.09, 2.05, 40.08], [0.47, 1.25, 37.95], [6.09, 2.06, 37.27], [6.88, 0.45, 35.72], [7.69, 2.86, 34.99], [6.89, 0.45, 32.94], [7.69, 2.86, 32.21], [0.49, 1.26, 30.63], [6.09, 2.06, 30.13], [0.5, 1.38, 27.65], [6.09, 2.06, 27.69], [5.3, 7.67, 40.7], [2.87, 0.45, 40.08], [5.3, 7.67, 37.95], [2.87, 0.45, 37.27], [3.69, 6.87, 35.72], [4.48, 1.25, 34.99], [3.69, 6.87, 32.94], [4.48, 1.25, 32.21], [5.29, 7.66, 30.63], [2.88, 0.45, 29.93], [5.42, 7.66, 27.65], [2.82, 0.19, 26.9]], "relaxed_positions_A": [[0.03, 8.02, 7.34], [2.07, 2.06, 7.3], [1.98, 1.97, 9.19], [2.05, 0.07, 9.2], [0.07, 2.05, 9.2], [0.01, 0.0, 11.24], [2.07, 2.06, 11.23], [1.97, 1.97, 13.2], [2.06, 0.08, 13.2], [0.09, 2.06, 13.2], [0.01, 0.01, 15.19], [2.07, 2.06, 15.19], [1.97, 1.97, 17.17], [2.06, 0.08, 17.17], [0.09, 2.06, 17.17], [0.01, 0.01, 19.16], [2.07, 2.06, 19.16], [1.98, 1.98, 21.13], [2.04, 0.08, 21.15], [0.09, 2.07, 21.15], [0.01, 0.08, 23.1], [2.07, 2.05, 23.14], [2.02, 2.03, 25.09], [2.5, 0.0, 25.14], [0.21, 1.66, 25.33], [0.02, 4.01, 7.34], [2.08, 6.08, 7.3], [1.99, 5.99, 9.19], [2.06, 4.08, 9.2], [0.08, 6.06, 9.2], [0.02, 4.02, 11.24], [2.08, 6.08, 11.23], [1.98, 5.98, 13.2], [2.07, 4.09, 13.2], [0.1, 6.07, 13.2], [0.02, 4.02, 15.19], [2.08, 6.08, 15.19], [1.98, 5.98, 17.17], [2.07, 4.09, 17.17], [0.1, 6.07, 17.17], [0.02, 4.02, 19.16], [2.08, 6.08, 19.16], [1.98, 5.98, 21.15], [2.07, 4.09, 21.16], [0.09, 6.06, 21.15], [8.0, 4.02, 23.12], [2.07, 6.07, 23.15], [2.07, 6.06, 25.12], [1.64, 4.08, 25.13], [0.1, 6.5, 25.13], [4.04, 8.02, 7.34], [6.08, 2.06, 7.3], [6.0, 1.97, 9.19], [6.06, 0.07, 9.2], [4.08, 2.05, 9.2], [4.02, 0.0, 11.24], [6.08, 2.06, 11.23], [5.98, 1.97, 13.2], [6.07, 0.08, 13.2], [4.1, 2.06, 13.2], [4.02, 0.01, 15.19], [6.08, 2.06, 15.19], [5.98, 1.97, 17.17], [6.07, 0.08, 17.17], [4.1, 2.06, 17.17], [4.02, 0.01, 19.16], [6.08, 2.06, 19.16], [5.99, 1.97, 21.16], [6.08, 0.09, 21.15], [4.1, 2.04, 21.14], [4.08, 0.02, 23.08], [6.06, 2.05, 23.18], [5.94, 1.96, 25.32], [5.7, 0.01, 25.3], [4.02, 2.41, 25.32], [4.03, 4.01, 7.34], [6.09, 6.08, 7.3], [6.01, 5.99, 9.19], [6.07, 4.08, 9.2], [4.09, 6.06, 9.2], [4.03, 4.02, 11.24], [6.09, 6.08, 11.23], [5.99, 5.98, 13.2], [6.08, 4.09, 13.2], [4.11, 6.07, 13.2], [4.03, 4.02, 15.19], [6.09, 6.08, 15.19], [5.99, 5.98, 17.17], [6.08, 4.09, 17.17], [4.11, 6.07, 17.17], [4.03, 4.02, 19.16], [6.09, 6.08, 19.16], [6.0, 5.98, 21.13], [6.06, 4.09, 21.15], [4.11, 6.08, 21.15], [4.05, 3.99, 23.1], [6.09, 6.08, 23.13], [6.09, 6.03, 25.09], [6.45, 4.21, 25.33], [4.04, 5.64, 25.13], [2.08, 6.06, 40.76], [7.7, 6.87, 40.14], [2.08, 6.07, 38.0], [7.7, 6.87, 37.32], [0.47, 5.26, 35.77], [1.28, 7.67, 35.04], [0.48, 5.26, 32.99], [1.28, 7.67, 32.26], [2.08, 6.07, 30.8], [7.7, 6.87, 29.98], [2.07, 6.07, 28.19], [7.97, 6.82, 26.88], [6.89, 4.46, 40.76], [4.49, 5.26, 40.14], [6.9, 4.46, 38.0], [4.49, 5.27, 37.32], [5.29, 3.66, 35.77], [6.1, 6.07, 35.04], [5.29, 3.66, 32.99], [6.1, 6.07, 32.26], [6.9, 4.48, 30.65], [4.49, 5.27, 29.97], [6.75, 4.5, 27.66], [4.2, 5.34, 26.89], [3.68, 2.85, 40.76], [1.27, 3.66, 40.14], [3.68, 2.86, 38.0], [1.27, 3.66, 37.32], [2.07, 2.05, 35.77], [2.88, 4.46, 35.04], [2.07, 2.05, 32.99], [2.88, 4.46, 32.26], [3.66, 2.86, 30.65], [1.27, 3.67, 29.98], [3.65, 2.72, 27.64], [1.31, 3.94, 26.89], [0.46, 1.25, 40.76], [6.08, 2.05, 40.14], [0.47, 1.25, 38.0], [6.09, 2.05, 37.32], [6.88, 0.45, 35.77], [7.69, 2.86, 35.04], [6.88, 0.45, 32.99], [7.69, 2.86, 32.26], [0.49, 1.25, 30.65], [6.09, 2.05, 30.15], [0.5, 1.38, 27.65], [6.09, 2.06, 27.68], [5.3, 7.67, 40.76], [2.87, 0.44, 40.14], [5.3, 7.67, 38.0], [2.87, 0.45, 37.32], [3.69, 6.87, 35.77], [4.48, 1.25, 35.04], [3.69, 6.87, 32.99], [4.48, 1.25, 32.26], [5.3, 7.65, 30.65], [2.87, 0.44, 29.98], [5.44, 7.65, 27.65], [2.83, 0.16, 26.89]], "largest_force_eV_per_A": 0.053}, "notes_on_the_results": {"warnings": ["The Fermi level has reached r²SCAN's own conduction band, whose carriers hold it back, so the barriers are less sure. The edges are read just behind the relaxed atoms."]}, "run_times": ["structure search with the learned potential PET-MAD and D3 (160 atoms): 273 s on 16 vCPUs (AMD EPYC).", "r²SCAN+rVV10 potentials and edges of a bulk crystal in our DFT code (5 atoms): 17 s on 16 vCPUs (Intel Xeon).", "HSE06 band edges of a bulk crystal in our DFT code (5 atoms): 19 s on 16 vCPUs (Intel Xeon).", "r²SCAN+rVV10 relaxation of a slab in our DFT code, 5 runs (60 to 160 atoms): 71 to 642 s each on 16 vCPUs (Intel Xeon).", "r²SCAN+rVV10 single point of a slab in our DFT code, 5 runs (60 to 160 atoms): 57 to 509 s each on 16 vCPUs (Intel Xeon)."]}